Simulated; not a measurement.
{"formula": "RbTaSiS5", "space_group": "P-1", "property": "effective masses", "method": {"name": "r²SCAN+rVV10 without spin–orbit coupling or phonons, as the bare bands' conductivity masses, averaged over each edge's carriers at 300 K", "program": "The DFT code and BoltzTraP2 26.3.1", "known_error": "In our tests against HSE06 with spin–orbit coupling, r²SCAN's mean masses were 8% off for the electrons of 12 semiconductors and 13% off for the holes of nine, which were mostly too light."}, "notes": ["A carrier's mass is the harmonic mean over directions.", "The distance to the next band is the least at one k-point, among the states within 0.1 eV of the edge.", "Spin–orbit coupling on its heavy atoms can change the masses markedly.", "Values are capped at 50 mₑ. A heavier mass is only rough, and the interpolation's noise can make it far too light.", "The remaining notes are on the crystal's structure and ground state.", "The gap in r²SCAN+rVV10 is typically 20 to 30% too narrow, by our tests."], "structure": {"cell": {"a": 6.935, "b": 6.942, "c": 8.915, "alpha": 69.93, "beta": 78.57, "gamma": 74.9}, "sites": [["Rb", "2i", 0.0835, 0.3656, 0.3195], ["Ta", "2i", 0.26, 0.9733, 0.9949], ["Si", "2i", 0.4809, 0.6987, 0.3806], ["S", "2i", 0.0654, 0.7626, 0.9689], ["S", "2i", 0.2021, 0.8662, 0.2991], ["S", "2i", 0.2817, 0.1404, 0.6975], ["S", "2i", 0.4286, 0.2526, 0.0033], ["S", "2i", 0.4358, 0.6138, 0.6403]], "relaxed_in": "r²SCAN+rVV10", "starting_structure": "a guess, made by putting other elements into another crystal's structure, and relaxing or resizing it with learned potentials"}, "values": {"electron_mass_mₑ": 0.43, "electron_masses_by_direction_mₑ": {"at 4° from a": 0.17, "at 18° from the normal to the ac plane": 0.91, "normal to the ab plane": "over 50"}, "electron_density_of_states_mass_mₑ": 1.4, "effective_density_of_conduction_states_at_300_K_per_cm3": 4e+19, "conduction_bottom_at": "Γ", "distance_to_the_next_conduction_band_eV": 0.85, "hole_mass_mₑ": 1.4, "hole_masses_by_direction_mₑ": {"at 12° from [11−1]": 0.89, "at 5° from [1−11]": 1.3, "at 20° from [1−1−1]": 3.0}, "hole_density_of_states_mass_mₑ": 2.8, "effective_density_of_valence_states_at_300_K_per_cm3": 1.2e+20, "valence_top_at": "Γ", "distance_to_the_next_valence_band_eV": 0.05}, "ground_state": {"method": "r²SCAN+rVV10", "program": "dft", "energy_above_hull_meV_per_atom": 0, "magnetic_order": "none"}, "notes_on_the_results": {"notes": ["Electrons, whose edge lies at Γ: 0.17 mₑ at 4° from a, 0.91 at 18° from the normal to the ac plane and 250 normal to the ab plane, with a harmonic mean of 0.43. Their density-of-states mass, with all bands and valleys, is 1.35 mₑ. At the edge's own wavevector, the next band lies 0.94 eV higher. Among the states within 0.1 eV of the edge, that vertical distance falls to about 0.85 eV."]}, "run_times": {"this_property": ["r²SCAN+rVV10 single point with band energies, 5 runs (16 atoms, 32 k-points): from 9 s (bands at 263 k-points) to 16 s (bands at 74 k-points) on 16 vCPUs, summing to 64 s.", "BoltzTraP2, band interpolation and Boltzmann transport (16 atoms, 6 bands, 596 irreducible k-points): 9 s on 4 vCPUs (AMD EPYC).", "Together these used 18 vCPU-minutes."]}}